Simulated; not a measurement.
{"material": "P4/nmm ZrSiS(001) on P4₂/mnm GeO₂(100)", "family": "metals on semiconductors and insulators", "design": {"substrate": "GeO2", "film": "ZrSiS", "fit": 1}, "method": "One abrupt interface between two stoichiometric slabs in vacuum, at 0 K, with the film strained to the substrate. Indices are on the axes of each space group's standard setting. Each crystal was relaxed beforehand in r²SCAN+rVV10 in VASP. The learned potential PET-MAD ranked its faces and endings, and with D3 chose the arrangement, and but for magnetic metals and some other magnets set the film's thinning and inner displacements and each slab's far face, which DFT holds as they are. r²SCAN+rVV10 in our DFT code (PAW, 480 eV, dipole correction) relaxed up to 6 Å on each side of the interface, and the same atoms of each slab alone, for up to three pairs of endings. The values are those of the pair with the highest work of separation less the cost of its two cuts, which is the potential's less what the bare slabs gain in DFT. Band edges are those of the unstrained bulk crystals in HSE06, plus any spin–orbit shift from r²SCAN in VASP, lined up by the atoms' potentials in each slab's middle, and followed to the interface along any field there.", "check_against_measurements": {"summary": "The barriers were compared with published measurements on 249 pairs, whatever face was measured and with a pair's two barriers related by its measured gap, and were 0.45 eV off for electrons and 0.53 for holes (root mean square), with the largest misses on wide gaps. Their differences between two substrates under one metal beat predicting none, though for electrons only narrowly without the gaps of over 5 eV, but those between two metals on one substrate didn't: they were 0.44 eV off against 0.38, though 70% of those measured at 0.2 eV or more had the right sign. The works were compared with those of 62 pairs, mostly from liquid drops on ceramics or glass and then raised by 28% (the median by which the solid metals' calculated surface energies exceed their liquids' measured surface tensions), and were 0.76 J/m² too high on average, most of all on nitrides, SiC and diamond, and their differences were worse than predicting none (1.04 against 0.54 J/m²). The dipole is unchecked. Where two metals' barriers were calculated to differ by 0.65 eV or more, the measured difference was typically a third of that, so a ranking of metals is the calculation's, and may not hold in real contacts. The 25 electron barriers that were calculated at 0.6 eV or less, with 1.5 eV or more for holes, were 0.5 eV too low on average. About a fifth of the library was added after this comparison: most of its magnets, ordered alloys and semimetals, every crystal of over 24 atoms, and those with Pr, Nd or a noble gas. Eleven electron barriers with those metals, seven of them Cr's, were then 0.77 eV off, or 0.43 without Cr on BN, which was 2.2 eV too low. Three more were stopped unfinished.", "properties": {"electron barrier": {"bar": "missed, with an error in a change of substrate of 0.63 eV, against a bar of 0.40 and 1.31 for predicting no change", "least_change_taken_as_resolved": "0.65 eV"}, "hole barrier": {"bar": "missed, with an error in a change of substrate of 0.80 eV, against a bar of 0.40 and 1.71 for predicting no change", "least_change_taken_as_resolved": "0.8 eV"}}, "failed": {"a barrier's change between two metals on one substrate": "an error of 0.44 eV, against a bar of 0.40 and 0.38 for predicting no change", "work of separation": "an error in a change of 1.04 J/m², against a bar of 0.45 and 0.54 for predicting no change"}}, "known_limit": "Against measurements of liquid metals on crystals with a gap, this method's works of separation did worse than predicting no change. They are those of ideal, clean faces, and can be many times the measured ones, above all on diamond, SiC and nitrides.", "warnings": ["Nothing tests how far the two crystals would react in time, or whether this interface could be grown. Other faces, endings or oxygen contents can give very different values."], "caution": "Some of these results are doubtful; see the notes after them.", "substrate": {"formula": "GeO2", "space_group": "P4_2/mnm", "lattice_lengths_A": [4.4, 4.4, 2.875], "face": "(100)", "cells_in_the_ending": 1, "outer_planes_before_relaxing": "O, Ge at 0.9 Å, O at 1.7 Å, O at 2.2 Å", "on_the_relaxed_bare_face": "each element's outermost atom lies at a depth of 0.0 Å for O and 1.0 Å for Ge", "hse06_gap_eV": 3.75, "r2scan_rvv10_gap_without_spin_orbit_coupling_eV": 2.51, "spin_orbit_coupling_included": true, "bare_ionisation_energy_eV": 9.57, "bare_electron_affinity_eV": 5.82}, "film": {"formula": "ZrSiS", "space_group": "P4/nmm", "lattice_lengths_A": [3.544, 3.544, 8.116], "face": "(001)", "cells_in_the_ending": 1, "outer_planes_before_relaxing": "S, Zr at 0.9 Å", "on_the_relaxed_bare_face": "each element's outermost atom lies at a depth of 0.0 Å for S, 1.0 Å for Zr and 3.1 Å for Si", "note": "The lattice lengths are the unstrained crystal's, and the bare levels the strained film's.", "bare_work_function_eV": 4.86}, "fit": "5 cells of ZrSiS(001) on 5 of GeO₂(100), with [110] along [01-1], in 63.2 Å² and 180 atoms; the film is strained by +4.9% and −4.0% in the plane and +0.1% along its normal", "values": {"electron_barrier_eV": -0.02, "hole_barrier_eV": 3.77, "work_of_separation_J_per_m2": 0.27, "shortest_distance_across_A": 2.97, "interface_dipole_eV": -0.94}, "standard_errors": {"electron_barrier_eV": 0.2, "hole_barrier_eV": 0.2, "interface_dipole_eV": 0.2}, "definitions": {"electron_barrier_eV": "The substrate's conduction edge less the Fermi level.", "hole_barrier_eV": "The Fermi level less the substrate's valence edge.", "work_of_separation_J_per_m2": "The energy to part the interface into two relaxed slabs, with the film still strained.", "shortest_distance_across_A": "The shortest distance between an atom of the substrate and one of the film.", "interface_dipole_eV": "How far joining raises the film's levels against the substrate's, from where a common vacuum level puts them.", "standard_errors": "Rough allowances for tied endings, a field in a slab, charge in r²SCAN's bands or a semimetal's gap on the k-mesh. They aren't statistical, and leave out the method's own error."}, "search": ["the learned potential PET-MAD, with D3's dispersion, relaxed 32 placings, and has a work of separation of 0.32 J/m² for this one", "GeO₂ ends, before relaxing and in one cell of its face, in O, Ge at 0.9 Å, O at 1.7 Å, O at 2.2 Å", "ZrSiS ends, before relaxing and in one cell of its face, in S, Zr at 0.9 Å"], "other_endings": [], "bonding": "shortest distance across 2.97 Å (S–O, the film's atom first); contacts within 1.17 times their covalent radii and 0.7 Å of both atoms' shortest: none", "structure": {"cell_A": [[2.875, 4.4, 0.0], [-11.501, 4.4, 0.0], [0.0, 0.0, 48.0]], "symbols": "O Ge O O Ge O O Ge O O Ge O O Ge O O Ge O O Ge O O Ge O O Ge O O Ge O O Ge O O Ge O O Ge O O Ge O O Ge O O Ge O O Ge O O Ge O O Ge O O Ge O O Ge O O Ge O O Ge O O Ge O O Ge O O Ge O O Ge O O Ge O O Ge O O Ge O O Ge O O Ge O O Ge O O Ge O O Ge O O Ge O O Ge O O Ge O O Ge O O Ge O S Zr Si Si Zr S S Zr Si Si Zr S S Zr Si Si Zr S S Zr Si Si Zr S S Zr Si Si Zr S S Zr Si Si Zr S S Zr Si Si Zr S S Zr Si Si Zr S S Zr Si Si Zr S S Zr Si Si Zr S", "substrate_atoms": 120, "positions_from_the_learned_potential_A": [[-8.63, 6.0, 6.77], [-7.19, 6.52, 7.74], [-8.63, 7.6, 8.51], [-7.19, 5.32, 9.13], [-8.63, 4.4, 9.94], [-7.19, 7.94, 10.78], [-8.63, 5.74, 11.29], [-7.19, 6.6, 12.14], [-8.63, 7.46, 13.0], [-7.19, 5.26, 13.49], [-8.63, 4.4, 14.34], [-7.19, 7.94, 15.2], [-8.63, 5.74, 15.69], [-7.19, 6.6, 16.54], [-8.63, 7.46, 17.4], [-7.19, 5.26, 17.89], [-8.63, 4.4, 18.74], [-7.19, 7.95, 19.61], [-8.63, 5.74, 20.12], [-7.19, 6.6, 20.93], [-8.63, 7.52, 21.76], [-7.19, 5.41, 22.38], [-8.62, 4.32, 23.11], [-7.18, 8.18, 24.08], [-5.75, 6.0, 6.77], [-4.31, 6.52, 7.74], [-5.75, 7.6, 8.51], [-4.31, 5.32, 9.13], [-5.75, 4.4, 9.94], [-7.19, 3.54, 10.78], [-5.75, 5.74, 11.29], [-4.31, 6.6, 12.14], [-5.75, 7.46, 13.0], [-4.31, 5.26, 13.49], [-5.75, 4.4, 14.34], [-7.19, 3.54, 15.2], [-5.75, 5.74, 15.69], [-4.31, 6.6, 16.54], [-5.75, 7.46, 17.4], [-4.31, 5.26, 17.89], [-5.75, 4.4, 18.74], [-7.19, 3.55, 19.61], [-5.75, 5.74, 20.11], [-4.31, 6.6, 20.94], [-5.75, 7.51, 21.76], [-4.32, 5.4, 22.39], [-5.75, 4.32, 23.14], [-7.2, 3.78, 24.11], [-2.88, 6.0, 6.77], [-4.31, 2.12, 7.74], [-5.75, 3.2, 8.51], [-1.44, 5.32, 9.13], [-2.88, 4.4, 9.94], [-4.31, 3.54, 10.78], [-2.88, 5.74, 11.29], [-4.31, 2.2, 12.14], [-5.75, 3.06, 13.0], [-1.44, 5.26, 13.49], [-2.88, 4.4, 14.34], [-4.31, 3.54, 15.2], [-2.88, 5.74, 15.69], [-4.31, 2.2, 16.54], [-5.75, 3.06, 17.4], [-1.44, 5.26, 17.89], [-2.88, 4.4, 18.74], [-4.31, 3.55, 19.61], [-2.87, 5.74, 20.12], [-4.31, 2.21, 20.94], [-5.75, 3.11, 21.78], [-1.44, 5.41, 22.39], [-2.88, 4.34, 23.17], [-4.32, 3.83, 24.17], [-0.0, 1.6, 6.77], [-10.06, 6.52, 7.74], [0.0, 3.2, 8.51], [-10.06, 5.32, 9.13], [0.0, 0.0, 9.94], [1.44, 3.54, 10.78], [-0.0, 1.34, 11.29], [1.44, 2.2, 12.14], [-0.0, 3.06, 13.0], [-10.06, 5.26, 13.49], [0.0, 0.0, 14.34], [1.44, 3.54, 15.2], [-0.0, 1.34, 15.69], [1.44, 2.2, 16.54], [-0.0, 3.06, 17.4], [-10.06, 5.26, 17.89], [0.0, 0.0, 18.74], [1.43, 3.55, 19.61], [-0.0, 1.35, 20.12], [1.43, 2.21, 20.94], [-0.0, 3.13, 21.79], [-10.06, 5.42, 22.38], [-8.62, 8.74, 23.11], [1.46, 3.84, 24.13], [-2.88, 1.6, 6.77], [-1.44, 2.12, 7.74], [-2.88, 3.2, 8.51], [-1.44, 0.92, 9.13], [0.0, 4.4, 9.94], [-1.44, 3.54, 10.78], [-2.88, 1.34, 11.29], [-1.44, 2.2, 12.14], [-2.88, 3.06, 13.0], [-1.44, 0.86, 13.49], [0.0, 4.4, 14.34], [-1.44, 3.54, 15.2], [-2.88, 1.34, 15.69], [-1.44, 2.2, 16.54], [-2.88, 3.06, 17.4], [-1.44, 0.86, 17.89], [0.0, 4.4, 18.74], [-1.44, 3.56, 19.62], [-2.88, 1.35, 20.12], [-1.44, 2.22, 20.94], [-2.88, 3.12, 21.81], [-1.43, 1.02, 22.38], [0.01, 4.35, 23.14], [-1.43, 3.86, 24.18], [-1.25, 4.42, 41.23], [0.77, 3.1, 40.27], [-0.96, 2.66, 38.11], [0.47, 4.86, 38.12], [-1.25, 4.42, 35.96], [0.76, 3.1, 35.06], [-1.25, 4.42, 33.09], [0.76, 3.1, 32.19], [-0.96, 2.66, 30.03], [0.46, 4.85, 30.03], [-1.25, 4.42, 27.85], [0.75, 3.06, 26.96], [-5.27, 7.06, 41.23], [-3.26, 5.74, 40.27], [-4.99, 5.3, 38.11], [-6.43, 3.1, 38.12], [-5.27, 7.06, 35.96], [-3.26, 5.74, 35.06], [-5.27, 7.06, 33.09], [-3.26, 5.74, 32.19], [-4.99, 5.3, 30.03], [-6.42, 3.11, 30.03], [-5.27, 7.07, 27.88], [-3.26, 5.76, 26.89], [-4.7, 3.54, 41.23], [-2.68, 2.22, 40.27], [-4.41, 1.78, 38.11], [-2.98, 3.98, 38.12], [-4.7, 3.54, 35.96], [-2.69, 2.22, 35.06], [-4.7, 3.54, 33.09], [-2.69, 2.22, 32.19], [-4.41, 1.78, 30.02], [-2.98, 3.98, 30.02], [-4.69, 3.55, 27.85], [-2.69, 2.2, 26.89], [-0.67, 0.91, 41.23], [-10.16, 3.98, 40.27], [-9.01, 7.94, 38.11], [-10.45, 5.74, 38.12], [-0.67, 0.9, 35.96], [-10.16, 3.98, 35.06], [-0.67, 0.9, 33.09], [-10.16, 3.98, 32.19], [-9.02, 7.94, 30.04], [-10.46, 5.74, 30.05], [-0.68, 0.9, 27.89], [-10.17, 3.99, 27.0], [-8.72, 6.18, 41.23], [-6.71, 4.86, 40.27], [-8.44, 4.42, 38.11], [-7.0, 6.62, 38.12], [-8.73, 6.18, 35.96], [-6.71, 4.86, 35.06], [-8.72, 6.18, 33.09], [-6.71, 4.86, 32.19], [-8.44, 4.42, 30.04], [-7.0, 6.62, 30.04], [-8.73, 6.19, 27.9], [-6.7, 4.9, 26.95]], "relaxed_positions_A": [[-8.63, 6.0, 6.77], [-7.19, 6.52, 7.74], [-8.63, 7.6, 8.51], [-7.19, 5.32, 9.13], [-8.63, 4.4, 9.94], [-7.19, 7.94, 10.78], [-8.63, 5.74, 11.29], [-7.19, 6.6, 12.14], [-8.63, 7.46, 13.0], [-7.19, 5.26, 13.49], [-8.63, 4.4, 14.34], [-7.19, 7.94, 15.2], [-8.63, 5.74, 15.69], [-7.19, 6.6, 16.54], [-8.63, 7.46, 17.4], [-7.19, 5.26, 17.89], [-8.63, 4.4, 18.74], [-7.19, 7.94, 19.59], [-8.63, 5.73, 20.1], [-7.19, 6.59, 20.93], [-8.62, 7.52, 21.74], [-7.19, 5.4, 22.37], [-8.62, 4.31, 23.11], [-7.18, 8.14, 24.05], [-5.75, 6.0, 6.77], [-4.31, 6.52, 7.74], [-5.75, 7.6, 8.51], [-4.31, 5.32, 9.13], [-5.75, 4.4, 9.94], [-7.19, 3.54, 10.78], [-5.75, 5.74, 11.29], [-4.31, 6.6, 12.14], [-5.75, 7.46, 13.0], [-4.31, 5.26, 13.49], [-5.75, 4.4, 14.34], [-7.19, 3.54, 15.2], [-5.75, 5.74, 15.69], [-4.31, 6.6, 16.54], [-5.75, 7.46, 17.4], [-4.31, 5.26, 17.89], [-5.75, 4.4, 18.74], [-7.19, 3.54, 19.59], [-5.75, 5.73, 20.1], [-4.31, 6.59, 20.94], [-5.75, 7.52, 21.73], [-4.32, 5.39, 22.38], [-5.76, 4.31, 23.14], [-7.2, 3.74, 24.08], [-2.88, 6.0, 6.77], [-4.31, 2.12, 7.74], [-5.75, 3.2, 8.51], [-1.44, 5.32, 9.13], [-2.88, 4.4, 9.94], [-4.31, 3.54, 10.78], [-2.88, 5.74, 11.29], [-4.31, 2.2, 12.14], [-5.75, 3.06, 13.0], [-1.44, 5.26, 13.49], [-2.88, 4.4, 14.34], [-4.31, 3.54, 15.2], [-2.88, 5.74, 15.69], [-4.31, 2.2, 16.54], [-5.75, 3.06, 17.4], [-1.44, 5.26, 17.89], [-2.88, 4.4, 18.74], [-4.31, 3.54, 19.6], [-2.87, 5.74, 20.1], [-4.31, 2.2, 20.95], [-5.75, 3.12, 21.76], [-1.44, 5.4, 22.38], [-2.88, 4.33, 23.16], [-4.33, 3.79, 24.14], [-0.0, 1.6, 6.77], [-10.06, 6.52, 7.74], [0.0, 3.2, 8.51], [-10.06, 5.32, 9.13], [0.0, 0.0, 9.94], [1.44, 3.54, 10.78], [-0.0, 1.34, 11.29], [1.44, 2.2, 12.14], [0.0, 3.06, 13.0], [-10.06, 5.26, 13.49], [0.0, 0.0, 14.34], [1.44, 3.54, 15.2], [0.0, 1.34, 15.69], [1.44, 2.2, 16.54], [0.0, 3.06, 17.4], [-10.06, 5.26, 17.89], [0.0, 0.0, 18.74], [1.44, 3.54, 19.59], [-0.0, 1.35, 20.1], [1.44, 2.21, 20.94], [0.0, 3.12, 21.77], [-10.06, 5.41, 22.37], [-8.62, 8.73, 23.11], [1.46, 3.82, 24.1], [-2.88, 1.6, 6.77], [-1.44, 2.12, 7.74], [-2.88, 3.2, 8.51], [-1.44, 0.92, 9.13], [0.0, 4.4, 9.94], [-1.44, 3.54, 10.78], [-2.88, 1.34, 11.29], [-1.44, 2.2, 12.14], [-2.88, 3.06, 13.0], [-1.44, 0.86, 13.49], [0.0, 4.4, 14.34], [-1.44, 3.54, 15.2], [-2.88, 1.34, 15.69], [-1.44, 2.2, 16.54], [-2.88, 3.06, 17.4], [-1.44, 0.86, 17.89], [0.0, 4.4, 18.74], [-1.44, 3.54, 19.6], [-2.88, 1.35, 20.11], [-1.44, 2.21, 20.95], [-2.87, 3.12, 21.78], [-1.43, 1.01, 22.36], [0.01, 4.34, 23.14], [-1.43, 3.83, 24.15], [-1.25, 4.43, 41.29], [0.76, 3.1, 40.33], [-0.97, 2.66, 38.18], [0.47, 4.86, 38.18], [-1.26, 4.42, 36.02], [0.76, 3.1, 35.12], [-1.26, 4.42, 33.15], [0.76, 3.1, 32.25], [-0.97, 2.66, 30.07], [0.46, 4.85, 30.07], [-1.26, 4.42, 27.89], [0.74, 3.06, 26.97], [-5.28, 7.07, 41.29], [-3.27, 5.74, 40.33], [-4.99, 5.3, 38.18], [-6.43, 3.1, 38.18], [-5.28, 7.06, 36.02], [-3.27, 5.74, 35.12], [-5.28, 7.06, 33.15], [-3.27, 5.74, 32.25], [-4.99, 5.3, 30.06], [-6.42, 3.1, 30.06], [-5.28, 7.06, 27.91], [-3.26, 5.76, 26.88], [-4.7, 3.55, 41.29], [-2.69, 2.22, 40.33], [-4.42, 1.78, 38.18], [-2.98, 3.98, 38.18], [-4.71, 3.54, 36.02], [-2.69, 2.22, 35.12], [-4.71, 3.54, 33.15], [-2.69, 2.22, 32.25], [-4.42, 1.78, 30.06], [-2.98, 3.98, 30.05], [-4.7, 3.54, 27.88], [-2.7, 2.18, 26.89], [-0.68, 0.91, 41.29], [-10.17, 3.98, 40.33], [-9.02, 7.94, 38.18], [-10.46, 5.74, 38.18], [-0.68, 0.9, 36.02], [-10.17, 3.98, 35.12], [-0.68, 0.9, 33.15], [-10.17, 3.98, 32.25], [-9.02, 7.94, 30.09], [-10.46, 5.74, 30.08], [-0.69, 0.9, 27.93], [-10.17, 3.99, 27.0], [-8.73, 6.19, 41.29], [-6.72, 4.86, 40.33], [-8.44, 4.42, 38.18], [-7.01, 6.62, 38.18], [-8.73, 6.18, 36.02], [-6.72, 4.86, 35.12], [-8.73, 6.18, 33.15], [-6.72, 4.86, 32.25], [-8.44, 4.42, 30.08], [-7.0, 6.62, 30.08], [-8.73, 6.18, 27.94], [-6.7, 4.91, 26.94]], "largest_force_eV_per_A": 0.098}, "notes_on_the_results": {"warnings": ["The Fermi level has reached r²SCAN's own conduction band, whose carriers hold it back, so the barriers are less sure. The edges are read just behind the relaxed atoms.", "A negative barrier's size isn't reliable, since the edges were corrected after the charge had settled, and the k-mesh misses the band's extremum. It means that there is little or no barrier, and that the other is about the gap.", "ZrSiS has few states at its Fermi level, which its faces, strain or doping can therefore move, and it's calculated without spin–orbit coupling."]}, "run_times": ["structure search with the learned potential PET-MAD and D3 (180 atoms): 471 s on 16 vCPUs (AMD EPYC).", "r²SCAN+rVV10 potentials and edges of a bulk crystal in our DFT code (6 atoms): 4 s on 16 vCPUs (AMD EPYC).", "HSE06 band edges of a bulk crystal in our DFT code (6 atoms): 5 s on 16 vCPUs (AMD EPYC).", "r²SCAN+rVV10 relaxation of a slab in our DFT code, 3 runs (60 to 180 atoms): 72 to 873 s each on 16 vCPUs (AMD EPYC, Intel Xeon).", "r²SCAN+rVV10 single point of a slab in our DFT code (180 atoms): 517 s on 60 vCPUs (Intel Xeon).", "r²SCAN+rVV10 single point of a slab in our DFT code, 2 runs (60 to 120 atoms): 72 to 253 s each on 16 vCPUs (AMD EPYC)."]}